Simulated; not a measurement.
{"formula": "CsAlSi3O8", "space_group": "P-1", "property": "effective masses", "method": {"name": "r²SCAN without spin–orbit coupling or phonons, as the bare bands' conductivity masses, averaged over each edge's carriers at 300 K", "program": "The DFT code and BoltzTraP2 26.3.1", "known_error": "We have no test on bands as narrow as its holes', whose masses depend strongly on the functional, and whose real carriers often hop as small polarons, while in our tests the electrons' masses of 12 semiconductors were 8% off HSE06's."}, "notes": ["A carrier's mass is the harmonic mean over directions.", "The distance to the next band is the least at one k-point, among the states within 0.1 eV of the edge.", "A density-of-states mass gives the effective density of states at 300 K, and can lie under the conductivity mass where a band isn't parabolic.", "Coordinates of k are in the reciprocal axes of the conventional cell.", "The remaining notes are on the crystal's structure and ground state.", "The gap in r²SCAN is typically 20 to 30% too narrow, by our tests."], "structure": {"cell": {"a": 7.319, "b": 7.81, "c": 8.038, "alpha": 109.15, "beta": 105.25, "gamma": 104.8}, "sites": [["Cs", "2i", 0.1609, 0.3053, 0.3015], ["Al", "2i", 0.2161, 0.8125, 0.2078], ["Si", "2i", 0.2319, 0.206, 0.8218], ["Si", "2i", 0.3385, 0.6126, 0.8609], ["Si", "2i", 0.3485, 0.8545, 0.6182], ["O", "2i", 0.0182, 0.1578, 0.8471], ["O", "2i", 0.2186, 0.6512, -0.0006], ["O", "2i", 0.236, 0.0093, 0.6734], ["O", "2i", 0.2598, 0.7368, 0.3909], ["O", "2i", 0.2767, 0.3767, 0.7452], ["O", "2i", 0.2764, 0.6897, 0.6975], ["O", "2i", 0.4085, 0.0396, 0.2859], ["O", "2i", 0.4142, 0.2855, 0.0288]], "relaxed_in": "r²SCAN", "starting_structure": "a guess, made by putting other elements into another crystal's structure, and relaxing or resizing it with learned potentials"}, "values": {"electron_mass_mₑ": 0.48, "electron_masses_by_direction_mₑ": {"at 12° from the normal to the bc plane": 0.46, "across that direction": 0.5}, "electron_density_of_states_mass_mₑ": 0.48, "effective_density_of_conduction_states_at_300_K_per_cm3": 8.3e+18, "conduction_bottom_at": "Γ", "distance_to_the_next_conduction_band_eV": 1.8, "hole_mass_mₑ": 16, "hole_masses_by_direction_mₑ": {"at 13° from [111]": 9.4, "at 13° from [1−1−1]": 18, "at 15° from [01−1]": 46}, "hole_density_of_states_mass_mₑ": 13, "effective_density_of_valence_states_at_300_K_per_cm3": 1.2e+21, "valence_top_at": "near k = (−0.56, 0.3, 0.34)", "distance_to_the_next_valence_band_eV": 0.09}, "ground_state": {"method": "r²SCAN", "program": "dft", "energy_above_hull_meV_per_atom": 1, "magnetic_order": "none"}, "run_times": {"this_property": ["r²SCAN single point with band energies, 6 runs (26 atoms, 36 k-points): from 8 s (bands at 1 k-point) to 31 s (bands at 320 k-points) on 16 vCPUs, summing to 1.9 min.", "BoltzTraP2, band interpolation and Boltzmann transport (26 atoms, 6 bands, 591 irreducible k-points): 6 s on 4 vCPUs (AMD EPYC).", "Together these used 31 vCPU-minutes."]}}